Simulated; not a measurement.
{"series": "On oxides, a metal atom takes 2 Cl and then 1 NH₃", "what_changes": "the surface", "about": "These values are gathered from the members' own records, and the series may have further members that aren't given here. A pair of members is compared in the methods that have both. The methods disagree on it if two put it in opposite orders, each by more than any stated margin, and it's otherwise too close to tell if one is within that margin. Signs are counted likewise. A percentage is null where the mean size is within the margin. Agreement between methods doesn't show that they're right.", "quantities": [{"quantity": "the energy to take up the last ligand, in eV", "methods_and_checks": ["A model of a step in thermal atomic layer etching. Materials and reagents are varied systematically, so this pair needn't be a known or workable etch. Each value is the energy of its equation's right side less the left, so a large positive one is a very unfavourable step. What isn't in square brackets is a gas. Each gas is the one written molecule, though some would condense or form dimers, as those of Al and Ga do strongly. Plane-wave PAW DFT, with no zero-point terms. Learned potentials proposed the structures, r²SCAN+rVV10 converged them, and any other method is a single point on those. RPBE has no dispersion term, so can put a state that dispersion binds, as it does a large adsorbed molecule, far too high. This sort of step hasn't been checked against measurements on surfaces. With two or more ligands on the atom, one search alone can miss a far lower form. "], "members": [{"member": "bare CaO(100)", "note": "[Ca with 2 Cl, 2 H] + NH₃ → [Ca with 2 Cl and 1 NH₃, 2 H]. By a learned potential, the surface with 2 Cl and 1 NH₃ on its Ca atom and 2 H on its O atoms is metastable by about 1.1 eV.", "r²SCAN+rVV10": -0.18, "HSE06-D3(BJ)": -0.12, "rev-vdW-DF2": -0.14, "RPBE": 0.04, "ωB97M-V": -0.21}, {"member": "bare CoO(100)", "note": "[Co with 2 Cl, 2 H] + NH₃ → [Co with 2 Cl and 1 NH₃, 2 H]. With 2 Cl and 1 NH₃, a form with a ligand on a neighbouring atom may lie lower. With 2 Cl and 1 NH₃, the Co atom has moved 2.3 Å from its site, and is already partly removed. HSE06-D3(BJ) and rev-vdW-DF2 are less sure here. Its own record lists a doubt.", "r²SCAN+rVV10": -0.86, "HSE06-D3(BJ)": -0.77, "rev-vdW-DF2": -0.74, "RPBE": -0.25}, {"member": "bare CuO(111)", "note": "[Cu with 2 Cl, 2 H] + NH₃ → [Cu with 2 Cl and 1 NH₃, 2 H]. With 2 Cl and 1 NH₃, the Cu atom has moved 6.1 Å from its site, and is already partly removed. By a learned potential, the surface with 2 Cl and 1 NH₃ on its Cu atom and 2 H on its O atoms is metastable by about 0.8 eV. RPBE and rev-vdW-DF2 are less sure here. Its own record lists a doubt.", "r²SCAN+rVV10": -0.35, "HSE06-D3(BJ)": 0.1, "rev-vdW-DF2": -0.65, "RPBE": -0.45}, {"member": "bare MgO(100)", "note": "[Mg with 2 Cl, 2 H] + NH₃ → [Mg with 2 Cl and 1 NH₃, 2 H]. By a learned potential, the surface with 2 Cl and 1 NH₃ on its Mg atom and 2 H on its O atoms is metastable by about 0.5 eV.", "r²SCAN+rVV10": -0.86, "HSE06-D3(BJ)": -0.85, "rev-vdW-DF2": -0.74, "RPBE": -0.33, "ωB97M-V": -0.85}, {"member": "bare NiO(100)", "note": "[Ni with 2 Cl, 2 H] + NH₃ → [Ni with 2 Cl and 1 NH₃, 2 H]. HSE06-D3(BJ) is less sure here.", "r²SCAN+rVV10": -1.11, "HSE06-D3(BJ)": -0.99, "rev-vdW-DF2": -0.94, "RPBE": -0.39, "ωB97M-V": -1.06}, {"member": "bare wurtzite ZnO(10-10)", "note": "[Zn with 2 Cl, 2 H] + NH₃ → [Zn with 2 Cl and 1 NH₃, 2 H]. With 2 Cl, a ligand is mainly bonded to a neighbouring Zn atom. With 2 Cl and 1 NH₃, the Zn atom has moved 6.9 Å from its site, and is already partly removed. By a learned potential, the surface with 2 Cl and 1 NH₃ on its Zn atom and 2 H on its O atoms is metastable by about 0.3 eV.", "r²SCAN+rVV10": -1.17, "HSE06-D3(BJ)": -1.2, "rev-vdW-DF2": -1.16, "RPBE": -0.97, "ωB97M-V": -1.1}], "agreement": {"margin": 0.03, "all methods but RPBE": {"on_each_member's_sign": {"agree": 5, "disagree": 1}, "on_each_pair's_order": {"agree": 13, "disagree": 1, "too_close_to_tell": 1}}, "all methods": {"on_each_member's_sign": {"agree": 4, "disagree": 2}, "on_each_pair's_order": {"agree": 10, "disagree": 4, "too_close_to_tell": 1}}, "HSE06-D3(BJ) against r²SCAN+rVV10": {"on_each_member's_sign": {"agree": 5, "disagree": 1}, "on_each_pair's_order": {"agree": 13, "disagree": 1, "too_close_to_tell": 1}, "mean_difference": 0.117, "mean_absolute_difference_as_percent_of_the_mean_size": 16.8, "mean_absolute_difference_in_changes_between_members_as_percent_of_their_mean_size": 38.2}, "rev-vdW-DF2 against r²SCAN+rVV10": {"on_each_member's_sign": {"agree": 6, "disagree": 0}, "on_each_pair's_order": {"agree": 14, "disagree": 0, "too_close_to_tell": 1}, "mean_difference": 0.0267, "mean_absolute_difference_as_percent_of_the_mean_size": 16.8, "mean_absolute_difference_in_changes_between_members_as_percent_of_their_mean_size": 38.2}, "ωB97M-V against r²SCAN+rVV10": {"on_each_member's_sign": {"agree": 4, "disagree": 0}, "on_each_pair's_order": {"agree": 6, "disagree": 0}, "mean_difference": 0.025, "mean_absolute_difference_as_percent_of_the_mean_size": 4.8, "mean_absolute_difference_in_changes_between_members_as_percent_of_their_mean_size": 10.6}, "RPBE against r²SCAN+rVV10": {"on_each_member's_sign": {"agree": 5, "disagree": 1}, "on_each_pair's_order": {"agree": 11, "disagree": 3, "too_close_to_tell": 1}, "mean_difference": 0.363, "mean_absolute_difference_as_percent_of_the_mean_size": 52.5, "mean_absolute_difference_in_changes_between_members_as_percent_of_their_mean_size": 78.0}}}, {"quantity": "the energy for the atom to leave with its ligands, in eV", "methods_and_checks": ["A model of a step in thermal atomic layer etching. Materials and reagents are varied systematically, so this pair needn't be a known or workable etch. Each value is the energy of its equation's right side less the left, so a large positive one is a very unfavourable step. What isn't in square brackets is a gas. Each gas is the one written molecule, though some would condense or form dimers, as those of Al and Ga do strongly. Plane-wave PAW DFT, with no zero-point terms. Learned potentials proposed the structures, r²SCAN+rVV10 converged them, and any other method is a single point on those. RPBE has no dispersion term, so can put a state that dispersion binds, as it does a large adsorbed molecule, far too high. This sort of step hasn't been checked against measurements on surfaces. With two or more ligands on the atom, one search alone can miss a far lower form. "], "members": [{"member": "bare CaO(100)", "note": "[Ca with 2 Cl and 1 NH₃, 2 H] → [vacancy, 2 H] + CaCl₂(NH₃). By a learned potential, the surface with 2 Cl and 1 NH₃ on its Ca atom and 2 H on its O atoms is metastable by about 1.1 eV.", "r²SCAN+rVV10": 3.68, "HSE06-D3(BJ)": 4.05, "rev-vdW-DF2": 3.29, "RPBE": 2.07, "ωB97M-V": 3.71}, {"member": "bare CoO(100)", "note": "[Co with 2 Cl and 1 NH₃, 2 H] → [vacancy, 2 H] + CoCl₂(NH₃). With 2 Cl and 1 NH₃, a form with a ligand on a neighbouring atom may lie lower. With 2 Cl and 1 NH₃, the Co atom has moved 2.3 Å from its site, and is already partly removed. HSE06-D3(BJ) and rev-vdW-DF2 are less sure here. Its own record lists a doubt.", "r²SCAN+rVV10": 2.96, "HSE06-D3(BJ)": 3.03, "rev-vdW-DF2": 2.49, "RPBE": 1.01}, {"member": "bare CuO(111)", "note": "[Cu with 2 Cl and 1 NH₃, 2 H] → [vacancy, 2 H] + CuCl₂(NH₃). With 2 Cl and 1 NH₃, the Cu atom has moved 6.1 Å from its site, and is already partly removed. By a learned potential, the surface with 2 Cl and 1 NH₃ on its Cu atom and 2 H on its O atoms is metastable by about 0.8 eV. RPBE and rev-vdW-DF2 are less sure here. Its own record lists a doubt.", "r²SCAN+rVV10": 2.69, "HSE06-D3(BJ)": 1.84, "rev-vdW-DF2": 2.65, "RPBE": 1.44}, {"member": "bare MgO(100)", "note": "[Mg with 2 Cl and 1 NH₃, 2 H] → [vacancy, 2 H] + MgCl₂(NH₃). By a learned potential, the surface with 2 Cl and 1 NH₃ on its Mg atom and 2 H on its O atoms is metastable by about 0.5 eV.", "r²SCAN+rVV10": 2.98, "HSE06-D3(BJ)": 3.4, "rev-vdW-DF2": 2.56, "RPBE": 1.43, "ωB97M-V": 2.91}, {"member": "bare NiO(100)", "note": "[Ni with 2 Cl and 1 NH₃, 2 H] → [vacancy, 2 H] + NiCl₂(NH₃). HSE06-D3(BJ) is less sure here.", "r²SCAN+rVV10": 2.99, "HSE06-D3(BJ)": 2.97, "rev-vdW-DF2": 2.39, "RPBE": 0.89, "ωB97M-V": 2.86}, {"member": "bare wurtzite ZnO(10-10)", "note": "[Zn with 2 Cl and 1 NH₃, 2 H] → [vacancy, 2 H] + ZnCl₂(NH₃). With 2 Cl and 1 NH₃, the Zn atom has moved 6.9 Å from its site, and is already partly removed. By a learned potential, the surface with 2 Cl and 1 NH₃ on its Zn atom and 2 H on its O atoms is metastable by about 0.3 eV.", "r²SCAN+rVV10": 3.3, "HSE06-D3(BJ)": 3.36, "rev-vdW-DF2": 2.87, "RPBE": 1.79, "ωB97M-V": 3.25}], "agreement": {"margin": 0.03, "all methods but RPBE": {"on_each_member's_sign": {"agree": 6, "disagree": 0}, "on_each_pair's_order": {"agree": 8, "disagree": 4, "too_close_to_tell": 3}}, "all methods": {"on_each_member's_sign": {"agree": 6, "disagree": 0}, "on_each_pair's_order": {"agree": 8, "disagree": 4, "too_close_to_tell": 3}}, "HSE06-D3(BJ) against r²SCAN+rVV10": {"on_each_member's_sign": {"agree": 6, "disagree": 0}, "on_each_pair's_order": {"agree": 11, "disagree": 1, "too_close_to_tell": 3}, "mean_difference": 0.00833, "mean_absolute_difference_as_percent_of_the_mean_size": 9.6, "mean_absolute_difference_in_changes_between_members_as_percent_of_their_mean_size": 125.9}, "rev-vdW-DF2 against r²SCAN+rVV10": {"on_each_member's_sign": {"agree": 6, "disagree": 0}, "on_each_pair's_order": {"agree": 9, "disagree": 3, "too_close_to_tell": 3}, "mean_difference": -0.392, "mean_absolute_difference_as_percent_of_the_mean_size": 12.6, "mean_absolute_difference_in_changes_between_members_as_percent_of_their_mean_size": 51.0}, "ωB97M-V against r²SCAN+rVV10": {"on_each_member's_sign": {"agree": 4, "disagree": 0}, "on_each_pair's_order": {"agree": 5, "disagree": 0, "too_close_to_tell": 1}, "mean_difference": -0.055, "mean_absolute_difference_as_percent_of_the_mean_size": 2.2, "mean_absolute_difference_in_changes_between_members_as_percent_of_their_mean_size": 20.7}, "RPBE against r²SCAN+rVV10": {"on_each_member's_sign": {"agree": 6, "disagree": 0}, "on_each_pair's_order": {"agree": 9, "disagree": 2, "too_close_to_tell": 4}, "mean_difference": -1.66, "mean_absolute_difference_as_percent_of_the_mean_size": 53.6, "mean_absolute_difference_in_changes_between_members_as_percent_of_their_mean_size": 94.1}}}, {"quantity": "the energy of the whole removal from this site, in eV", "methods_and_checks": ["A model of a step in thermal atomic layer etching. Materials and reagents are varied systematically, so this pair needn't be a known or workable etch. Each value is the energy of its equation's right side less the left, so a large positive one is a very unfavourable step. What isn't in square brackets is a gas. Each gas is the one written molecule, though some would condense or form dimers, as those of Al and Ga do strongly. Plane-wave PAW DFT, with no zero-point terms. Learned potentials proposed the structures, r²SCAN+rVV10 converged them, and any other method is a single point on those. RPBE has no dispersion term, so can put a state that dispersion binds, as it does a large adsorbed molecule, far too high. This sort of step hasn't been checked against measurements on surfaces. With two or more ligands on the atom, one search alone can miss a far lower form. "], "members": [{"member": "bare CaO(100)", "note": "[surface] + 2 HCl + NH₃ → [vacancy, 2 H] + CaCl₂(NH₃).", "r²SCAN+rVV10": -0.94, "HSE06-D3(BJ)": -0.76, "rev-vdW-DF2": -0.79, "RPBE": -1.19, "ωB97M-V": -0.87}, {"member": "bare CoO(100)", "note": "[surface] + 2 HCl + NH₃ → [vacancy, 2 H] + CoCl₂(NH₃). HSE06-D3(BJ) and rev-vdW-DF2 are less sure here. Its own record lists a doubt.", "r²SCAN+rVV10": -1.14, "HSE06-D3(BJ)": -0.92, "rev-vdW-DF2": -1.68, "RPBE": -1.57}, {"member": "bare CuO(111)", "note": "[surface] + 2 HCl + NH₃ → [vacancy, 2 H] + CuCl₂(NH₃). RPBE and rev-vdW-DF2 are less sure here. Its own record lists a doubt.", "r²SCAN+rVV10": -1.68, "HSE06-D3(BJ)": -1.92, "rev-vdW-DF2": -1.22}, {"member": "bare MgO(100)", "note": "[surface] + 2 HCl + NH₃ → [vacancy, 2 H] + MgCl₂(NH₃).", "r²SCAN+rVV10": -0.26, "HSE06-D3(BJ)": -0.01, "rev-vdW-DF2": -0.16, "RPBE": -0.24, "ωB97M-V": -0.19}, {"member": "bare NiO(100)", "note": "[surface] + 2 HCl + NH₃ → [vacancy, 2 H] + NiCl₂(NH₃). HSE06-D3(BJ) is less sure here.", "r²SCAN+rVV10": -0.63, "HSE06-D3(BJ)": -0.56, "rev-vdW-DF2": -0.87, "RPBE": -0.92, "ωB97M-V": -0.45}, {"member": "bare wurtzite ZnO(10-10)", "note": "[surface] + 2 HCl + NH₃ → [vacancy, 2 H] + ZnCl₂(NH₃).", "r²SCAN+rVV10": -2.1, "HSE06-D3(BJ)": -2.11, "rev-vdW-DF2": -2.06, "RPBE": -2.25, "ωB97M-V": -2.16}]}, {"quantity": "the energy of the whole removal from the bulk crystal, in eV", "methods_and_checks": ["A model of a step in thermal atomic layer etching. Materials and reagents are varied systematically, so this pair needn't be a known or workable etch. Each value is the energy of its equation's right side less the left, so a large positive one is a very unfavourable step. What isn't in square brackets is a gas. Each gas is the one written molecule, though some would condense or form dimers, as those of Al and Ga do strongly. Plane-wave PAW DFT, with no zero-point terms. Learned potentials proposed the structures, r²SCAN+rVV10 converged them, and any other method is a single point on those. RPBE has no dispersion term, so can put a state that dispersion binds, as it does a large adsorbed molecule, far too high. This sort of step hasn't been checked against measurements on surfaces. With two or more ligands on the atom, one search alone can miss a far lower form. "], "members": [{"member": "bare CaO(100)", "note": "[Ca's share of the crystal] + 2 HCl + NH₃ → CaCl₂(NH₃) + H₂O. It doesn't depend on the face.", "r²SCAN+rVV10": -0.13, "HSE06-D3(BJ)": -0.03, "rev-vdW-DF2": -0.11, "RPBE": -0.81, "ωB97M-V": -0.15}, {"member": "bare CoO(100)", "note": "[Co's share of the crystal] + 2 HCl + NH₃ → CoCl₂(NH₃) + H₂O. It doesn't depend on the face. Its own record lists a doubt.", "r²SCAN+rVV10": -0.48, "HSE06-D3(BJ)": -0.63, "rev-vdW-DF2": -0.68, "RPBE": -1.38}, {"member": "bare CuO(111)", "note": "[Cu's share of the crystal] + 2 HCl + NH₃ → CuCl₂(NH₃) + H₂O. It doesn't depend on the face. Its own record lists a doubt.", "r²SCAN+rVV10": -0.69, "HSE06-D3(BJ)": -0.84, "rev-vdW-DF2": -0.77, "RPBE": -1.34}, {"member": "bare MgO(100)", "note": "[Mg's share of the crystal] + 2 HCl + NH₃ → MgCl₂(NH₃) + H₂O. It doesn't depend on the face.", "r²SCAN+rVV10": 0.19, "HSE06-D3(BJ)": 0.35, "rev-vdW-DF2": 0.1, "RPBE": -0.46, "ωB97M-V": 0.2}, {"member": "bare NiO(100)", "note": "[Ni's share of the crystal] + 2 HCl + NH₃ → NiCl₂(NH₃) + H₂O. It doesn't depend on the face.", "r²SCAN+rVV10": -0.21, "HSE06-D3(BJ)": -0.35, "rev-vdW-DF2": -0.54, "RPBE": -1.23, "ωB97M-V": -0.2}, {"member": "bare wurtzite ZnO(10-10)", "note": "[Zn's share of the crystal] + 2 HCl + NH₃ → ZnCl₂(NH₃) + H₂O. It doesn't depend on the face.", "r²SCAN+rVV10": -0.86, "HSE06-D3(BJ)": -0.95, "rev-vdW-DF2": -0.96, "RPBE": -1.49, "ωB97M-V": -0.9}], "agreement": {"margin": 0.03, "all methods but RPBE": {"on_each_member's_sign": {"agree": 5, "disagree": 0, "too_close_to_tell": 1}, "on_each_pair's_order": {"agree": 15, "disagree": 0}}, "all methods": {"on_each_member's_sign": {"agree": 4, "disagree": 1, "too_close_to_tell": 1}, "on_each_pair's_order": {"agree": 14, "disagree": 1}}, "HSE06-D3(BJ) against r²SCAN+rVV10": {"on_each_member's_sign": {"agree": 5, "disagree": 0, "too_close_to_tell": 1}, "on_each_pair's_order": {"agree": 15, "disagree": 0}, "mean_difference": -0.045, "mean_absolute_difference_as_percent_of_the_mean_size": 30.9, "mean_absolute_difference_in_changes_between_members_as_percent_of_their_mean_size": 32.6}, "rev-vdW-DF2 against r²SCAN+rVV10": {"on_each_member's_sign": {"agree": 6, "disagree": 0}, "on_each_pair's_order": {"agree": 15, "disagree": 0}, "mean_difference": -0.13, "mean_absolute_difference_as_percent_of_the_mean_size": 32.0, "mean_absolute_difference_in_changes_between_members_as_percent_of_their_mean_size": 29.4}, "ωB97M-V against r²SCAN+rVV10": {"on_each_member's_sign": {"agree": 4, "disagree": 0}, "on_each_pair's_order": {"agree": 6, "disagree": 0}, "mean_difference": -0.01, "mean_absolute_difference_as_percent_of_the_mean_size": 5.8, "mean_absolute_difference_in_changes_between_members_as_percent_of_their_mean_size": 5.6}, "RPBE against r²SCAN+rVV10": {"on_each_member's_sign": {"agree": 5, "disagree": 1}, "on_each_pair's_order": {"agree": 14, "disagree": 1}, "mean_difference": -0.755, "mean_absolute_difference_as_percent_of_the_mean_size": 177.0, "mean_absolute_difference_in_changes_between_members_as_percent_of_their_mean_size": 37.9}}}]}